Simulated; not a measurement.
{"subject": "Diffusion of Al along the coincidence interface of Ru(0001) with Ti-terminated TiN(111)", "series": ["Solutes and the host's own atoms diffusing along the coincidence interface of Ru(0001) with Ti-terminated TiN(111), in which the moving element changes", "Diffusion of Al along interfaces of Ru (hcp), in which the liner or cap changes"], "method": "Plane-wave PAW r²SCAN, at a cutoff of 510 eV, with no spin–orbit coupling, zero-point energy, tunnelling or entropy. The periodic cell has 187 sites and one defect, 10.8 Å from its images. Its size is fixed, as are the atoms at its second interface, 12.9 Å away through the Ru and 9.5 Å on the other side. The perfect crystal's cell has 96 sites, and meshes that are about as dense. A learned potential proposed the defect's forms and the hops between them, some of several atoms at once, from 4.5 Å into the Ru, where heights are negative, to 1.0 Å beyond the interface. The guest wasn't tried on the sites of the TiN or inside that, where it may lie lower. An optimiser of ours then relaxed on r²SCAN's forces the forms that might be lowest, and the forms and saddles of the lowest routes, aiming at 0.03 eV/Å, on 4 k-points and with a Gaussian smearing of 0.25 eV. Those runs had no spin. It passed by those of the host's hops that the potential, corrected by the case's DFT results, put about 0.3 eV or more under their route's top. Hops in which atoms pass from site to site in a ring round the cell were left out. Each relaxed hop was traced from end to end, in steps that move no atom by more than about 1 Å, so a short one may have no points but its ends and its top. No frequencies were calculated. Each energy is a single point on 25 k-points, with a search for lower electronic states, extrapolated from a smearing of 0.15 eV. There the program solves a few k-points and interpolates to the rest, and the search's trials take a coarser mesh. The other methods are such single points on r²SCAN's deciding structures, on 25 k-points, scaled to their own volume of Ru: PBEsol (480 eV, lengths × 0.9954) and RPBE (480 eV, lengths × 1.0116). Lengths, charges and moments are r²SCAN's. A route is a chain of hops that carries Al on without end, at least partly along the named direction, and its migration barrier is its highest point over that defect's lowest form. A guest and its vacancy or extra atom travel together, within about half the cell's width, so routes on which they part are left out. Each activation energy counts from the lowest state in its own cell, so where the interface binds the mover it can have a higher one than the crystal and still carry more. An activation energy adds the cost of forming that defect from the lowest state of Al in the same cell, with the host's atoms taken from or given to the perfect crystal.", "known_errors": "In random cases without a gap, a second search, twice as hard and on another potential, changed the easiest direction's value by 0.03 eV on average (2% of the mean value), and by over 0.1 eV in 4 of 32, and the other direction's by 0.02 eV on average (1% of the mean value), and by over 0.1 eV in 3 of 32. In tests, mostly of metals' grain boundaries, a new search in a cell of about twice the area changed the easiest direction's value by 0.15 eV on average (8% of the mean value), and by over 0.1 eV in 7 of 12, and the other direction's by 0.13 eV on average (6% of the mean value), and by over 0.1 eV in 3 of 11. One ordered boundary or interface at 0 K isn't a real one, which is more disordered and has many routes.", "lab_check": "This sort missed its lab check, of activation energies along wires' interfaces. Differences between liners or caps were off by 0.39 eV, or 128% of their measured size. Real liners and caps are often amorphous, and ours are crystals.", "clean_interface": {"method": "r²SCAN", "surface_cells_of_wire_and_partner": [16, 13], "angle_between_their_shortest_lattice_vectors_deg": 13.9, "wire_strain_percent": 0, "partner_principal_strains_percent": [0.3, 0.3], "wire_thickness_A": 12.9, "partner_thickness_A": 9.5, "wire_atoms_in_a_full_layer": 16, "wire_atoms_added_at_the_interface": 0, "wires_outer_layers": [{"atoms": 16, "spacing_from_the_partners_first_layer_A": 2.24}], "pairs_across_the_interface": {"Ru-N": {"shortest_A": 3.45}, "Ru-Ti": {"shortest_A": 2.41, "within_3.67_A": {"pairs_per_nm2": 53.3, "mean_A": 2.99}}}, "work_of_separation_J_m2": 5.19, "work_of_parting_one_layer_within_the_wire_J_m2": 4.95, "found_by": "learned potentials' searches over translations and the number of the wire's atoms, with the lowest forms relaxed in r²SCAN. The orientation and termination were chosen, and the interface was kept sharp."}, "in_the_perfect_crystal": [{"defect": "Al on a site", "searched": {"PET-MAD": {"starts": 5, "forms": 1}, "r²SCAN": {"forms": 1}}, "forms": [{"form": "A", "Al": {"neighbours_A": {"Ru": [2.66, 2.66, 2.67, 2.67, 2.67, 2.67, 2.72, 2.72, 2.72, 2.72, 2.72, 2.72]}, "next_atom_beyond_those_A": 3.78, "Voronoi_volume_A3": 13.8, "from_the_nearest_Ru_site_A": 0.0, "Bader_charge_e": 2.05}, "over_the_lowest_form_eV": {"r²SCAN": 0.0}}], "lowest_form_over_the_lowest_state_of_Al_here_eV": {"r²SCAN": 0.0, "PBEsol": 0.0, "RPBE": 0.0}}, {"defect": "Al in place of Ru, with one Ru vacancy", "searched": {"PET-MAD": {"starts": 40, "forms": 11, "paths": 29}, "r²SCAN": {"forms": 8, "paths": 3, "further_tops_looked_at": 2}}, "forms": [{"form": "A", "Al": {"neighbours_A": {"Ru": [2.63, 2.63, 2.67, 2.67, 2.69, 2.71, 2.71, 2.71, 2.71, 2.75, 2.76]}, "next_atom_beyond_those_A": 3.73, "Voronoi_volume_A3": 15.0, "from_the_nearest_Ru_site_A": 0.06, "Bader_charge_e": 1.97}, "emptiest_Ru_site_before_it_was_emptied": {"neighbours_A": {"Ru": [2.64, 2.64, 2.64, 2.64, 2.64, 2.64, 2.7, 2.7, 2.7, 2.7, 2.7, 2.7]}, "next_atom_beyond_those_A": 3.78, "Voronoi_volume_A3": 13.5}, "nearest_atom_to_that_site_now_A": 2.58, "Al_to_that_A": 2.58, "over_the_lowest_form_eV": {"r²SCAN": 0.0}}, {"form": "B", "Al": {"neighbours_A": {"Ru": [2.65, 2.65, 2.65, 2.65, 2.68, 2.68, 2.68, 2.73, 2.73, 2.75, 2.79]}, "next_atom_beyond_those_A": 3.73, "Voronoi_volume_A3": 15.0, "from_the_nearest_Ru_site_A": 0.04, "Bader_charge_e": 1.96}, "emptiest_Ru_site_before_it_was_emptied": {"neighbours_A": {"Ru": [2.64, 2.64, 2.64, 2.64, 2.64, 2.64, 2.7, 2.7, 2.7, 2.7, 2.7, 2.7]}, "next_atom_beyond_those_A": 3.78, "Voronoi_volume_A3": 13.5}, "nearest_atom_to_that_site_now_A": 2.61, "Al_to_that_A": 2.66, "over_the_lowest_form_eV": {"r²SCAN": 0.08}}], "lowest_form_over_the_lowest_state_of_Al_here_eV": {"r²SCAN": 2.63, "PBEsol": 2.81, "RPBE": 2.46}, "main_hops": [{"hop": 1, "between_forms": ["B", "B"], "atoms_that_move_A": [["Al", 2.62]], "Al_at_the_top": {"neighbours_A": {"Ru": [2.37, 2.44, 2.44, 2.53, 2.86, 2.86, 2.86, 2.86]}, "next_atom_beyond_those_A": 3.48, "Voronoi_volume_A3": 16.9, "Bader_charge_e": 2.01}, "top_over_its_two_ends_eV": {"r²SCAN": [0.86, 0.86]}, "top_over_the_lowest_form_eV": {"r²SCAN": 0.94}}, {"hop": 2, "between_forms": ["B", "B"], "atoms_that_move_A": [["Ru", 2.73]], "Ru_at_the_top": {"neighbours_A": {"Al": [2.4], "Ru": [2.45, 2.45, 2.56, 2.8, 2.8, 2.8, 2.81]}, "next_atom_beyond_those_A": 3.44, "Voronoi_volume_A3": 16.8, "Bader_charge_e": -0.34}, "top_over_its_two_ends_eV": {"r²SCAN": [2.04, 2.04]}, "top_over_the_lowest_form_eV": {"r²SCAN": 2.12}}, {"hop": 3, "between_forms": ["A", "B"], "atoms_that_move_A": [["Ru", 2.63]], "Ru_at_the_top": {"neighbours_A": {"Ru": [2.42, 2.47, 2.47], "Al": [2.46]}, "next_atom_beyond_those_A": 2.91, "Voronoi_volume_A3": 17.3, "Bader_charge_e": -0.31}, "top_over_its_two_ends_eV": {"r²SCAN": [2.12, 2.04]}, "top_over_the_lowest_form_eV": {"r²SCAN": 2.12}}], "lowest_route_in_any_direction": {"hops_in_a_repeat": 5, "repeat_A": 2.7, "highest_hop": 3, "migration_barrier_eV": {"r²SCAN": 2.12, "PBEsol": 2.23, "RPBE": 1.97}}}, {"defect": "Al as an interstitial, or on a site beside an interstitial Ru atom", "not_calculated": "The learned potential put this defect's forms, and any routes that it found, over 1 eV above another's."}], "at_the_interface": [{"defect": "Al on a site", "searched": {"PET-MAD": {"starts": 28, "forms": 12}, "r²SCAN": {"forms": 5}}, "forms": [{"form": "A", "Al": {"height_A": -1.16, "neighbours_A": {"Ru": [2.61, 2.64, 2.66, 2.68, 2.72, 2.75, 2.75, 2.77, 2.84], "Ti": [2.79, 2.79, 3.04]}, "next_atom_beyond_those_A": 3.7, "Voronoi_volume_A3": 14.7, "from_the_nearest_Ru_site_A": 0.09, "Bader_charge_e": 1.38}, "over_the_lowest_form_eV": {"r²SCAN": 0.0}}, {"form": "B", "Al": {"height_A": -3.32, "neighbours_A": {"Ru": [2.55, 2.61, 2.61, 2.65, 2.67, 2.69, 2.7, 2.71, 2.71, 2.74, 2.75, 2.76]}, "next_atom_beyond_those_A": 3.68, "Voronoi_volume_A3": 13.6, "from_the_nearest_Ru_site_A": 0.05, "Bader_charge_e": 2.08}, "over_the_lowest_form_eV": {"r²SCAN": 0.1}}, {"form": "C", "Al": {"height_A": -1.2, "neighbours_A": {"Ru": [2.58, 2.6, 2.66, 2.66, 2.68, 2.68, 2.77, 2.8, 2.83], "Ti": [2.7, 2.95]}, "next_atom_beyond_those_A": 3.33, "Voronoi_volume_A3": 14.7, "from_the_nearest_Ru_site_A": 0.1, "Bader_charge_e": 1.52}, "over_the_lowest_form_eV": {"r²SCAN": 0.11}}], "lowest_form_over_the_lowest_state_of_Al_here_eV": {"r²SCAN": 0.0, "PBEsol": 0.0, "RPBE": 0.0}}, {"defect": "Al in place of Ru, with one Ru vacancy", "searched": {"PET-MAD": {"starts": 292, "forms": 260, "paths": 419}, "r²SCAN": {"forms": 18, "paths": 7, "further_tops_looked_at": 8}}, "forms": [{"form": "A", "Al": {"height_A": -1.18, "neighbours_A": {"Ru": [2.55, 2.6, 2.67, 2.68, 2.69, 2.72, 2.89, 2.93], "Ti": [2.67, 2.92]}, "next_atom_beyond_those_A": 3.4, "Voronoi_volume_A3": 15.9, "from_the_nearest_Ru_site_A": 0.18, "Bader_charge_e": 1.32}, "emptiest_Ru_site_before_it_was_emptied": {"height_A": -1.21, "neighbours_A": {"Ti": [2.41], "Ru": [2.59, 2.59, 2.63, 2.67, 2.67, 2.68, 2.68, 2.69, 2.75]}, "next_atom_beyond_those_A": 3.48, "Voronoi_volume_A3": 14.1}, "nearest_atom_to_that_site_now_A": 2.18, "Al_to_that_A": 2.51, "over_the_lowest_form_eV": {"r²SCAN": 0.0}}, {"form": "B", "Al": {"height_A": -1.15, "neighbours_A": {"Ru": [2.59, 2.64, 2.67, 2.7, 2.71, 2.75, 2.77, 2.77, 2.83], "Ti": [2.77, 2.82, 3.0]}, "next_atom_beyond_those_A": 3.67, "Voronoi_volume_A3": 14.6, "from_the_nearest_Ru_site_A": 0.14, "Bader_charge_e": 1.37}, "emptiest_Ru_site_before_it_was_emptied": {"height_A": -1.21, "neighbours_A": {"Ti": [2.41], "Ru": [2.59, 2.59, 2.63, 2.67, 2.67, 2.68, 2.68, 2.69, 2.75]}, "next_atom_beyond_those_A": 3.48, "Voronoi_volume_A3": 14.1}, "nearest_atom_to_that_site_now_A": 2.19, "Al_to_that_A": 4.91, "over_the_lowest_form_eV": {"r²SCAN": 0.02}}, {"form": "C", "Al": {"height_A": -1.32, "neighbours_A": {"Ru": [2.49, 2.57, 2.61, 2.61, 2.67, 2.68, 2.8, 2.92], "Ti": [2.59]}, "next_atom_beyond_those_A": 3.36, "Voronoi_volume_A3": 15.4, "from_the_nearest_Ru_site_A": 0.18, "Bader_charge_e": 1.41}, "emptiest_Ru_site_before_it_was_emptied": {"height_A": -1.21, "neighbours_A": {"Ti": [2.41], "Ru": [2.59, 2.59, 2.63, 2.67, 2.67, 2.68, 2.68, 2.69, 2.75]}, "next_atom_beyond_those_A": 3.48, "Voronoi_volume_A3": 14.1}, "nearest_atom_to_that_site_now_A": 2.2, "Al_to_that_A": 2.62, "over_the_lowest_form_eV": {"r²SCAN": 0.04}}, {"form": "D", "Al": {"height_A": -1.16, "neighbours_A": {"Ru": [2.61, 2.63, 2.63, 2.63, 2.64, 2.64, 2.76, 2.82, 2.84], "Ti": [2.83, 2.9, 2.92]}, "next_atom_beyond_those_A": 3.48, "Voronoi_volume_A3": 14.4, "from_the_nearest_Ru_site_A": 0.09, "Bader_charge_e": 1.52}, "emptiest_Ru_site_before_it_was_emptied": {"height_A": -1.21, "neighbours_A": {"Ti": [2.41], "Ru": [2.59, 2.59, 2.63, 2.67, 2.67, 2.68, 2.68, 2.69, 2.75]}, "next_atom_beyond_those_A": 3.48, "Voronoi_volume_A3": 14.1}, "nearest_atom_to_that_site_now_A": 2.18, "Al_to_that_A": 4.75, "over_the_lowest_form_eV": {"r²SCAN": 0.13}}, {"form": "E", "Al": {"height_A": -1.18, "neighbours_A": {"Ru": [2.61, 2.61, 2.61, 2.62, 2.63, 2.67, 2.78, 2.84], "Ti": [2.85, 2.86, 2.87]}, "next_atom_beyond_those_A": 3.46, "Voronoi_volume_A3": 15.1, "from_the_nearest_Ru_site_A": 0.09}, "emptiest_Ru_site_before_it_was_emptied": {"height_A": -1.1, "neighbours_A": {"Ti": [2.55, 2.86], "Ru": [2.64, 2.65, 2.65, 2.66, 2.67, 2.68, 2.73, 2.73, 2.79]}, "next_atom_beyond_those_A": 3.27, "Voronoi_volume_A3": 14.3}, "nearest_atom_to_that_site_now_A": 2.43, "Al_to_that_A": 2.78, "over_the_lowest_form_eV": {"r²SCAN": 0.74}}, {"form": "F", "Al": {"height_A": -1.16, "neighbours_A": {"Ru": [2.59, 2.61, 2.68, 2.69, 2.71, 2.71, 2.73, 2.96], "Ti": [2.83, 2.84, 2.96]}, "next_atom_beyond_those_A": 3.48, "Voronoi_volume_A3": 16.1, "from_the_nearest_Ru_site_A": 0.15, "Bader_charge_e": 1.32}, "emptiest_Ru_site_before_it_was_emptied": {"height_A": -1.11, "neighbours_A": {"Ti": [2.54, 2.89], "Ru": [2.63, 2.64, 2.64, 2.64, 2.66, 2.69, 2.73, 2.75, 2.8]}, "next_atom_beyond_those_A": 3.24, "Voronoi_volume_A3": 14.2}, "nearest_atom_to_that_site_now_A": 2.45, "Al_to_that_A": 2.5, "over_the_lowest_form_eV": {"r²SCAN": 0.76}}, {"form": "G", "Al": {"height_A": -1.21, "neighbours_A": {"Ru": [2.56, 2.59, 2.63, 2.64, 2.67, 2.68, 2.7, 2.86], "Ti": [2.69, 2.93]}, "next_atom_beyond_those_A": 3.24, "Voronoi_volume_A3": 15.1, "from_the_nearest_Ru_site_A": 0.17, "Bader_charge_e": 1.43}, "emptiest_Ru_site_before_it_was_emptied": {"height_A": -1.12, "neighbours_A": {"Ru": [2.64, 2.64, 2.64, 2.64, 2.64, 2.64, 2.73, 2.73, 2.73], "Ti": [2.83, 2.83, 2.83]}, "next_atom_beyond_those_A": 3.45, "Voronoi_volume_A3": 14.0}, "nearest_atom_to_that_site_now_A": 2.48, "Al_to_that_A": 2.78, "over_the_lowest_form_eV": {"r²SCAN": 0.88}}], "lowest_form_over_the_lowest_state_of_Al_here_eV": {"r²SCAN": 1.58, "PBEsol": 1.68, "RPBE": 1.47}, "main_hops": [{"hop": 1, "between_forms": ["E", "F"], "atoms_that_move_A": [["Ru", 2.86]], "Ru_at_the_top": {"height_A": -0.93, "neighbours_A": {"Ti": [2.45, 2.63], "Al": [2.5], "Ru": [2.51, 2.54]}, "next_atom_beyond_those_A": 3.04, "Voronoi_volume_A3": 17.4, "Bader_charge_e": -1.11}, "top_over_its_two_ends_eV": {"r²SCAN": [1.32, 1.3]}, "top_over_the_lowest_form_eV": {"r²SCAN": 2.06}}, {"hop": 2, "between_forms": ["D", "F"], "atoms_that_move_A": [["Ru", 2.78]], "Ru_at_the_top": {"height_A": -0.97, "neighbours_A": {"Ti": [2.37, 2.77, 2.99], "Ru": [2.45, 2.46, 2.52, 2.99]}, "next_atom_beyond_those_A": 3.06, "Voronoi_volume_A3": 16.9, "Bader_charge_e": -0.6}, "top_over_its_two_ends_eV": {"r²SCAN": [1.97, 1.34]}, "top_over_the_lowest_form_eV": {"r²SCAN": 2.1}}, {"hop": 3, "between_forms": ["E", "G"], "atoms_that_move_A": [["Al", 2.83]], "Al_at_the_top": {"height_A": -1.24, "neighbours_A": {"Ru": [2.35, 2.39, 2.44, 2.81, 2.87], "Ti": [2.59]}, "next_atom_beyond_those_A": 3.32, "Voronoi_volume_A3": 17.8, "Bader_charge_e": 1.56}, "top_over_its_two_ends_eV": {"r²SCAN": [1.38, 1.24]}, "top_over_the_lowest_form_eV": {"r²SCAN": 2.12}}], "lowest_route_along_[2-1-10]": {"hops_in_a_repeat": 19, "repeat_A": {"[2-1-10]": 10.82, "[01-10]": 0.0}, "highest_hop": 3, "migration_barrier_eV": {"r²SCAN": 2.12, "PBEsol": 2.19, "RPBE": 1.96}}, "lowest_route_along_[01-10]": {"hops_in_a_repeat": 19, "repeat_A": {"[2-1-10]": 5.41, "[01-10]": 9.37}, "highest_hop": 3, "migration_barrier_eV": {"r²SCAN": 2.12, "PBEsol": 2.19, "RPBE": 1.96}}}, {"defect": "Al as an interstitial, or on a site beside an interstitial Ru atom", "not_calculated": "The learned potential put this defect's forms, and any routes that it found, over 1 eV above another's."}], "result": {"in the perfect crystal": {"carried_in_r²SCAN_by": "Al in place of Ru, with one Ru vacancy", "activation_energy_eV": {"r²SCAN": 4.75, "PBEsol": 5.04, "RPBE": 4.43}}, "along [2-1-10]": {"carried_in_r²SCAN_by": "Al in place of Ru, with one Ru vacancy", "activation_energy_eV": {"r²SCAN": 3.7, "PBEsol": 3.86, "RPBE": 3.43}}, "along [01-10]": {"carried_in_r²SCAN_by": "Al in place of Ru, with one Ru vacancy", "activation_energy_eV": {"r²SCAN": 3.7, "PBEsol": 3.86, "RPBE": 3.43}}, "easiest_top_over_the_lowest_state_in_the_perfect_crystal_eV": {"r²SCAN": 3.42, "PBEsol": 3.54, "RPBE": 3.18}, "easiest_direction_less_the_perfect_crystal_eV": {"r²SCAN": -1.05, "PBEsol": -1.18, "RPBE": -1.01}, "with_the_segregation_energy_counted": {"about": "That difference plus the segregation energy is the change in the activation energy of the flux of Al, while it's dilute and in equilibrium with the perfect crystal. A strongly bound one soon fills its sites, and then gains less.", "easiest_direction_less_the_perfect_crystal_eV": {"r²SCAN": -1.33, "PBEsol": -1.5, "RPBE": -1.26}, "agreement": "The methods agree on the sign. In r²SCAN, PBEsol and RPBE that flux has a lower activation energy along the interface. They span 0.24 eV, or 16% of the largest."}, "log10_rates": {"about": "The common logarithm of (kT/h) exp(−E/kT), per second, with that activation energy as E. The prefactor is assumed, and entropies and correlation are left out, so it may be off by a few powers of ten.", "at_100_C": {"easiest direction": {"r²SCAN": -37.1, "PBEsol": -39.2, "RPBE": -33.4, "spread": 5.8}, "perfect crystal": {"r²SCAN": -51.3, "PBEsol": -55.2, "RPBE": -46.9, "spread": 8.3}}, "at_400_C": {"easiest direction": {"r²SCAN": -14.6, "PBEsol": -15.8, "RPBE": -12.5, "spread": 3.3}, "perfect crystal": {"r²SCAN": -22.4, "PBEsol": -24.6, "RPBE": -20.0, "spread": 4.6}}}}, "structures": {"of": "Al in place of Ru, with one Ru vacancy, at the interface, relaxed in r²SCAN", "cell_A": [[10.8172, 0.0, 0.0], [-5.4086, 9.368, 0.0], [5.4086, -3.1227, 22.3658]], "interface_at_z_A": 11.18, "symbols": "N N N N N N N N N N N N N Ti Ti Ti Ti Ti Ti Ti Ti Ti Ti Ti Ti Ti Ru Ru Ru Ru Ru Ru Ru Ru Ru Ru Ru Ru Ru Ru Ru Ru Ti Ti Ti Ti Ti Ti Ti Ti Ti Ti Ti Ti Ti N N N N N N N N N N N N N Ti Ti Ti Ti Ti Ti Ti Ti Ti Ti Ti Ti Ti N N N N N N N N N N N N N Ti Ti Ti Ti Ti Ti Ti Ti Ti Ti Ti Ti Ti Ru Ru Ru Ru Ru Ru Ru Ru Ru Ru Ru Ru Ru Ru Ru Ru Ru Ru Ru Ru Ru Ru Ru Ru Ru Ru Ru Ru Ru Ru Ru Ru Ru Ru Ru Ru Ru Ru Ru Ru Ru Ru Ru Ru Ru Ru Ru Ru Ru Ru Ru Ru Ru Ru Ru Ru Ru Ru Ru Ru Ru Ru Ru Ru Ru Ru Ru Ru Ru Ru Ru Ru Ru Ru Ru Ru Ru Ru Al", "lowest_form_A": [[9.99, 3.34, 18.35], [12.06, 1.21, 18.32], [2.09, 4.08, 18.36], [14.12, -0.96, 18.36], [4.12, 1.94, 18.35], [5.0, 4.84, 18.37], [0.02, 6.22, 18.4], [6.19, -0.24, 18.4], [7.04, 2.65, 18.37], [7.91, 5.51, 18.37], [8.33, -2.35, 18.4], [9.15, 0.51, 18.36], [11.24, -1.65, 18.35], [8.7, 2.21, 19.55], [10.82, 0.04, 19.5], [11.66, 2.86, 19.5], [12.87, -2.19, 19.55], [2.87, 0.72, 19.5], [3.78, 3.61, 19.55], [9.57, 5.0, 19.54], [4.91, -1.5, 19.53], [5.77, 1.47, 19.54], [6.65, 4.33, 19.54], [1.76, 5.74, 19.53], [7.88, -0.61, 19.53], [4.61, 6.52, 19.54], [1.18, 5.91, 21.86], [5.34, -1.08, 21.86], [3.97, 1.2, 21.75], [2.53, 3.52, 21.76], [3.86, 5.81, 21.76], [8.02, -1.2, 21.86], [6.76, 1.18, 21.76], [5.32, 3.51, 21.74], [6.6, 5.89, 21.74], [10.68, -1.15, 21.75], [9.41, 1.17, 21.76], [8.02, 3.59, 21.74], [9.32, 6.0, 21.76], [13.42, -1.06, 21.76], [12.06, 1.21, 21.77], [10.7, 3.58, 21.75], [7.52, 7.25, 12.27], [9.52, 5.1, 12.29], [5.01, -1.39, 12.34], [0.74, 2.98, 12.32], [1.65, 5.82, 12.32], [7.89, -0.75, 12.35], [2.95, 0.84, 12.29], [3.73, 3.68, 12.3], [4.6, 6.49, 12.27], [10.81, -0.01, 12.08], [5.81, 1.52, 12.28], [6.64, 4.37, 12.31], [8.67, 2.2, 12.3], [-1.65, 6.76, 13.49], [0.39, 4.63, 13.49], [1.24, 7.48, 13.51], [2.45, 2.48, 13.45], [3.32, 5.35, 13.48], [9.59, -1.16, 13.42], [4.57, 0.29, 13.48], [5.38, 3.18, 13.47], [6.26, 6.05, 13.46], [12.47, -0.42, 13.39], [7.45, 0.97, 13.47], [8.3, 3.87, 13.47], [10.37, 1.69, 13.4], [7.91, 5.56, 14.68], [9.96, 3.4, 14.67], [0.0, 6.28, 14.68], [12.03, 1.23, 14.61], [2.07, 4.12, 14.68], [2.91, 7.01, 14.68], [3.32, -0.93, 14.66], [4.14, 1.96, 14.67], [4.99, 4.85, 14.68], [11.22, -1.63, 14.62], [6.22, -0.21, 14.68], [7.05, 2.66, 14.67], [9.15, 0.51, 14.63], [9.56, 5.06, 15.92], [11.64, 2.9, 15.89], [1.66, 5.8, 15.93], [2.89, 0.75, 15.89], [3.73, 3.64, 15.91], [4.58, 6.52, 15.91], [4.98, -1.42, 15.93], [5.8, 1.47, 15.92], [6.65, 4.35, 15.92], [12.89, -2.13, 15.9], [7.9, -0.69, 15.92], [8.72, 2.17, 15.9], [10.81, 0.03, 15.88], [8.31, 3.84, 17.15], [10.39, 1.69, 17.14], [0.41, 4.58, 17.17], [12.48, -0.46, 17.14], [2.48, 2.42, 17.15], [3.33, 5.31, 17.16], [9.15, 6.73, 17.16], [4.56, 0.25, 17.17], [5.38, 3.15, 17.16], [6.25, 6.04, 17.16], [6.65, -1.91, 17.2], [7.47, 0.98, 17.16], [9.56, -1.18, 17.16], [10.69, 0.42, 1.6], [9.36, 2.76, 1.55], [8.01, 5.09, 1.52], [6.64, 7.44, 1.55], [2.59, 0.38, 1.59], [1.27, 2.76, 1.59], [-0.08, 5.09, 1.54], [-1.46, 7.41, 1.53], [5.28, 0.39, 1.54], [3.96, 2.74, 1.56], [2.62, 5.11, 1.54], [1.24, 7.43, 1.51], [7.98, 0.42, 1.55], [6.64, 2.75, 1.52], [5.3, 5.11, 1.53], [3.94, 7.46, 1.53], [9.34, -0.39, 3.66], [8.0, 1.96, 3.66], [6.65, 4.3, 3.65], [5.29, 6.64, 3.66], [1.24, -0.4, 3.68], [-0.11, 1.97, 3.68], [-1.45, 4.31, 3.65], [-2.81, 6.63, 3.65], [3.96, -0.41, 3.66], [2.61, 1.95, 3.69], [1.26, 4.31, 3.66], [-0.1, 6.63, 3.65], [6.65, -0.39, 3.65], [5.31, 1.94, 3.66], [3.96, 4.3, 3.66], [2.59, 6.64, 3.66], [8.01, 0.38, 5.83], [6.66, 2.72, 5.82], [5.31, 5.05, 5.83], [3.94, 7.4, 5.81], [10.71, 0.38, 5.79], [9.37, 2.73, 5.81], [8.0, 5.06, 5.83], [6.64, 7.39, 5.82], [2.6, 0.36, 5.8], [1.25, 2.71, 5.82], [-0.1, 5.06, 5.83], [-1.46, 7.39, 5.82], [5.31, 0.38, 5.82], [3.98, 2.71, 5.83], [2.61, 5.06, 5.83], [1.25, 7.4, 5.81], [9.4, -0.43, 7.89], [8.05, 1.95, 7.92], [6.65, 4.26, 7.96], [5.27, 6.6, 7.96], [12.02, -0.41, 7.89], [10.71, 1.88, 7.95], [9.35, 4.28, 7.94], [7.98, 6.61, 7.93], [3.96, -0.44, 7.92], [2.62, 1.89, 7.92], [1.25, 4.24, 7.93], [-0.11, 6.61, 7.93], [6.67, -0.42, 7.92], [5.34, 1.91, 7.96], [3.96, 4.24, 7.94], [2.59, 6.59, 7.96], [6.69, 2.72, 10.12], [5.28, 5.0, 10.1], [3.85, 7.41, 10.11], [9.51, 2.8, 10.12], [7.98, 5.09, 10.1], [6.52, 7.45, 10.05], [2.58, 0.27, 9.98], [1.3, 2.61, 10.01], [-0.04, 5.09, 10.06], [-1.46, 7.36, 10.07], [5.3, 0.27, 10.1], [4.0, 2.59, 10.09], [2.58, 4.96, 10.08], [1.22, 7.36, 10.06], [8.18, 0.48, 10.0]], "top_of_the_easiest_route_A": [[9.99, 3.34, 18.35], [12.06, 1.21, 18.32], [2.09, 4.08, 18.36], [14.12, -0.96, 18.36], [4.12, 1.94, 18.35], [5.0, 4.84, 18.37], [0.02, 6.22, 18.4], [6.19, -0.24, 18.4], [7.04, 2.65, 18.37], [7.91, 5.51, 18.37], [8.33, -2.35, 18.4], [9.15, 0.51, 18.36], [11.24, -1.65, 18.35], [8.7, 2.21, 19.55], [10.82, 0.04, 19.5], [11.66, 2.86, 19.5], [12.87, -2.19, 19.55], [2.87, 0.72, 19.5], [3.78, 3.61, 19.55], [9.57, 5.0, 19.54], [4.91, -1.5, 19.53], [5.77, 1.47, 19.54], [6.65, 4.33, 19.54], [1.76, 5.74, 19.53], [7.88, -0.61, 19.53], [4.61, 6.52, 19.54], [1.18, 5.91, 21.86], [5.34, -1.08, 21.86], [3.97, 1.2, 21.75], [2.53, 3.52, 21.76], [3.86, 5.81, 21.76], [8.02, -1.2, 21.86], [6.76, 1.18, 21.76], [5.32, 3.51, 21.74], [6.6, 5.89, 21.74], [10.68, -1.15, 21.75], [9.41, 1.17, 21.76], [8.02, 3.59, 21.74], [9.32, 6.0, 21.76], [13.42, -1.06, 21.76], [12.06, 1.21, 21.77], [10.7, 3.58, 21.75], [7.56, 7.21, 12.3], [9.56, 5.08, 12.28], [5.04, -1.42, 12.28], [0.79, 2.93, 12.31], [1.7, 5.8, 12.28], [8.03, -0.74, 12.42], [3.02, 0.78, 12.31], [3.78, 3.66, 12.31], [4.64, 6.44, 12.32], [10.91, -0.08, 12.29], [5.86, 1.5, 12.27], [6.69, 4.34, 12.31], [8.75, 2.16, 12.28], [-1.61, 6.74, 13.48], [0.43, 4.59, 13.46], [1.3, 7.47, 13.45], [2.51, 2.44, 13.44], [3.34, 5.32, 13.49], [9.64, -1.21, 13.5], [4.63, 0.25, 13.48], [5.43, 3.14, 13.47], [6.31, 6.01, 13.48], [12.56, -0.47, 13.46], [7.51, 0.95, 13.45], [8.34, 3.83, 13.46], [10.43, 1.66, 13.44], [7.94, 5.52, 14.68], [10.0, 3.37, 14.67], [0.05, 6.26, 14.65], [12.1, 1.22, 14.64], [2.1, 4.1, 14.66], [2.93, 6.98, 14.69], [3.37, -0.96, 14.67], [4.18, 1.94, 14.67], [5.02, 4.82, 14.69], [11.27, -1.68, 14.68], [6.26, -0.23, 14.66], [7.09, 2.62, 14.66], [9.19, 0.5, 14.68], [9.59, 5.05, 15.92], [11.66, 2.89, 15.9], [1.68, 5.78, 15.93], [2.93, 0.73, 15.9], [3.75, 3.62, 15.91], [4.6, 6.5, 15.93], [5.01, -1.44, 15.93], [5.83, 1.45, 15.92], [6.68, 4.33, 15.92], [12.93, -2.16, 15.92], [7.92, -0.71, 15.93], [8.74, 2.17, 15.91], [10.84, 0.01, 15.9], [8.32, 3.83, 17.15], [10.4, 1.68, 17.15], [0.42, 4.57, 17.16], [12.5, -0.47, 17.15], [2.49, 2.42, 17.16], [3.34, 5.3, 17.16], [9.16, 6.72, 17.16], [4.58, 0.25, 17.16], [5.4, 3.14, 17.16], [6.26, 6.03, 17.17], [6.66, -1.91, 17.2], [7.48, 0.97, 17.16], [9.57, -1.19, 17.17], [10.66, 0.44, 1.59], [9.34, 2.78, 1.55], [7.99, 5.1, 1.52], [6.61, 7.45, 1.55], [2.56, 0.4, 1.59], [1.24, 2.78, 1.59], [-0.11, 5.11, 1.53], [-1.48, 7.42, 1.53], [5.25, 0.4, 1.53], [3.93, 2.76, 1.55], [2.59, 5.13, 1.53], [1.22, 7.45, 1.51], [7.95, 0.44, 1.54], [6.62, 2.76, 1.52], [5.28, 5.12, 1.52], [3.91, 7.48, 1.53], [9.29, -0.36, 3.66], [7.95, 2.0, 3.64], [6.6, 4.32, 3.64], [5.24, 6.67, 3.65], [1.18, -0.36, 3.67], [-0.16, 2.0, 3.69], [-1.5, 4.34, 3.65], [-2.86, 6.66, 3.65], [3.89, -0.38, 3.65], [2.56, 1.98, 3.68], [1.21, 4.34, 3.67], [-0.15, 6.66, 3.64], [6.6, -0.36, 3.64], [5.26, 1.99, 3.64], [3.91, 4.33, 3.65], [2.55, 6.68, 3.65], [7.94, 0.44, 5.8], [6.59, 2.76, 5.82], [5.24, 5.1, 5.83], [3.87, 7.44, 5.83], [10.61, 0.42, 5.81], [9.28, 2.78, 5.82], [7.93, 5.11, 5.82], [6.56, 7.44, 5.82], [2.51, 0.41, 5.8], [1.18, 2.78, 5.8], [-0.18, 5.12, 5.83], [-1.54, 7.44, 5.81], [5.19, 0.44, 5.74], [3.9, 2.77, 5.82], [2.54, 5.12, 5.83], [1.17, 7.43, 5.79], [9.21, -0.38, 7.92], [7.97, 1.96, 7.97], [6.58, 4.31, 7.95], [5.19, 6.63, 7.95], [11.92, -0.37, 7.89], [10.62, 2.01, 7.9], [9.26, 4.36, 7.92], [7.88, 6.68, 7.93], [3.82, -0.37, 7.93], [2.53, 1.96, 7.88], [1.18, 4.34, 7.93], [-0.18, 6.71, 7.94], [6.49, -0.34, 7.76], [5.25, 1.96, 7.94], [3.88, 4.3, 7.92], [2.47, 6.68, 7.97], [6.66, 2.72, 10.11], [5.23, 4.99, 10.1], [3.87, 7.37, 10.16], [10.41, 0.53, 10.03], [9.42, 2.96, 10.09], [7.91, 5.15, 10.09], [6.46, 7.46, 10.07], [2.34, 0.39, 10.01], [1.21, 2.73, 9.95], [-0.08, 5.21, 10.06], [-1.61, 7.47, 10.1], [5.09, 0.36, 10.07], [3.9, 2.65, 10.07], [2.55, 5.0, 10.09], [1.88, 8.67, 9.95]]}, "run_times": ["search for forms and paths on the learned potential PET-MAD, 15 runs (95 to 187 atoms): 2 to 2,809 s each on 8 vCPUs (AMD EPYC, Intel Xeon).", "search for forms and paths on the learned potential PET-MAD, 2 runs (186 to 188 atoms): 2,490 to 12,359 s each on 16 vCPUs (AMD EPYC).", "force constants on the learned potential PET-MAD, from which DFT's optimiser starts, 12 runs (186 to 187 atoms): 55 to 364 s each on 8 vCPUs (AMD EPYC, Intel Xeon).", "r²SCAN relaxations of forms, paths and saddles in the DFT code, 13 runs (186 to 187 atoms): 17 to 141 s each on one H100.", "r²SCAN single point, with a search for lower electronic states, in the DFT code, 13 runs (186 to 187 atoms): 77 to 106 s each on one H100.", "PBEsol stresses of the perfect crystal, for its lattice, in the DFT code (2 atoms): 13 s on 16 vCPUs (AMD EPYC).", "PBEsol single point, with a search for lower electronic states, in the DFT code, 5 runs (186 to 187 atoms): 41 to 59 s each on one H100.", "RPBE stresses of the perfect crystal, for its lattice, in the DFT code (2 atoms): 13 s on 16 vCPUs (AMD EPYC).", "RPBE single point, with a search for lower electronic states, in the DFT code, 5 runs (186 to 187 atoms): 42 to 45 s each on one H100.", "r²SCAN single point, with a search for lower electronic states, in the DFT code (187 atoms): 119 s on one H200.", "PBEsol single point, with a search for lower electronic states, in the DFT code (187 atoms): 71 s on one H200.", "RPBE single point, with a search for lower electronic states, in the DFT code (187 atoms): 74 s on one H200.", "r²SCAN relaxations of forms, paths and saddles in the DFT code, 12 runs (95 to 96 atoms): 155 to 854 s each on 8 vCPUs (AMD EPYC 9755).", "r²SCAN single point, with a search for lower electronic states, in the DFT code, 7 runs (95 to 96 atoms): 584 to 1,458 s each on 8 vCPUs (AMD EPYC, AMD EPYC 9755, Intel Xeon 6975P-C).", "PBEsol single point, with a search for lower electronic states, in the DFT code, 5 runs (95 to 96 atoms): 327 to 696 s each on 8 vCPUs (AMD EPYC, AMD EPYC 9755).", "RPBE single point, with a search for lower electronic states, in the DFT code, 5 runs (95 to 96 atoms): 338 to 792 s each on 8 vCPUs (AMD EPYC, AMD EPYC 9755)."]}